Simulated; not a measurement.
{"formula": "Mg2PaN3", "space_group": "Immm", "property": "Bader charges", "method": {"name": "r²SCAN, with Bader's analysis of the density", "program": "our DFT code", "known_error": "In our tests on over 100 crystals, our DFT code's and VASP's mean charges of an element differed by 0.01 e in the median, and by about 0.3 e at most, in perchlorates, where our DFT code's match a calculation with all the electrons."}, "notes": ["Sites are numbered by element in the order of the structure's list, and are given only where an element's atoms differ by 0.05 e or more.", "A Bader charge is not an oxidation state: in a salt it's usually smaller, and in an alloy it also counts how the atoms share the space.", "Our own script averages the atoms' charges, and gives any maximum of the density on a bond between two like atoms of a non-metal or metalloid to those atoms.", "The values leave out spin–orbit coupling.", "The remaining notes are on the crystal's structure and ground state.", "Few compounds of Pa have been made, so a missing competing phase is likelier than usual.", "The gap in r²SCAN is typically 20 to 30% too narrow, by our tests.", "With spin–orbit coupling a gap in r²SCAN is usually too narrow, so it needn't be nearer the real one than the gap without."], "values": {"mean_charges_e": {"Mg": 1.71, "Pa": 2.5, "N": -1.97}, "charges_of_unlike_sites_e": {"N1": -1.92, "N2": -1.99}, "mean_basin_volumes_Å3": {"Mg": 5.2, "Pa": 15.7, "N": 16.3}}, "structure": {"cell": {"a": 3.411, "b": 4.512, "c": 9.736}, "sites": [["Mg", "4i", 0, 0, 0.3283], ["Pa", "2a", 0, 0, 0], ["N", "2d", 0.5, 0, 0.5], ["N", "4j", 0.5, 0, 0.1602]], "relaxed_in": "r²SCAN", "starting_structure": "a guess, made by putting other elements into another crystal's structure, and relaxing or resizing it with learned potentials"}, "ground_state": {"method": "r²SCAN", "program": "our DFT code", "energy_above_hull_meV_per_atom": 0, "magnetic_order": "none"}, "run_times": {"this_property": ["Our DFT code, r²SCAN single point with Bader charges (6 atoms, 480 k-points): 20 s on 4 vCPUs (Intel Xeon)."]}}